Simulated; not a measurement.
{"formula": "Fr2NaCdF6", "space_group": "Fm-3m", "property": "magnetocrystalline anisotropy and orbital moments", "method": {"name": "r²SCAN with spin–orbit coupling, by second variation with a local stand-in for r²SCAN's exchange–correlation kernel in the spins' response", "program": "dft", "known_error": "On 20 ferromagnetic metals in our tests, given their measured structures and orders, it had the measured easy direction for 15 and the anisotropy constant within a factor of two for 10, but another order can reverse its sign."}, "notes": ["These values belong to the calculated collinear order, which may well not be the real one, and another order would have others.", "The finest k-mesh has 216 points, with 108 empty bands and a smearing of 0.1 eV.", "By its cubic symmetry the crystal has no anisotropy of second order.", "The remaining notes are on the crystal's structure and ground state.", "Nearly all the compounds of Fr from which the hull is built are copies of like elements' compounds, so a missing competing phase is likelier than usual.", "Without a U, r²SCAN can turn an insulating oxide or halide with moments into a metal.", "r²SCAN can give a metal moments that are too large, or that the real one lacks, and can choose the wrong order."], "caution": "The crystal's structure or ground state is in some doubt; see the notes after the results.", "values": {"anisotropy_constant_MJ_per_m3": null}, "structure": {"cell": {"a": 9.04}, "sites": [["Fr", "8c", 0.25, 0.25, 0.25], ["Na", "4a", 0, 0, 0], ["Cd", "4b", 0.5, 0.5, 0.5], ["F", "24e", 0.2613, 0, 0]], "relaxed_in": "r²SCAN", "starting_structure": "a guess, made by putting other elements into another crystal's structure, with its cell estimated from like compounds, by learned potentials and a fit to DFT's volumes"}, "ground_state": {"method": "r²SCAN", "program": "dft", "energy_above_hull_meV_per_atom": 9, "magnetic_order": "ferromagnetic"}, "notes_on_the_results": {"notes": ["None of the figures below is given as a value, since it is an oxide or a halide that comes out as a metal, which is often false and then spoils the anisotropy.", "Spin–orbit coupling is added to the collinear state by second variation. In r²SCAN the spin moments within atomic spheres are Cd 0.19, F 0.14 μB. The net spin moment gives μ₀M = 0.06 T.", "Orbital moments within atomic spheres, in second variation, with the spins along a, and positive where parallel to the atom's spin: Cd 0.025; F −0.005 μB.", "The remaining notes are on the crystal's structure and ground state.", "The Cd ions lie on a symmetry axis and, by a rough count from the net moment, may have their d level partly filled. Uniform strains that split it led to no clearly lower state, but no run started from a Jahn–Teller distortion that alternates from ion to ion. So r²SCAN could have missed a gap that needs such a distortion, or an order of the orbitals or charges."]}, "run_times": {"this_property": ["r²SCAN single point with force-theorem magnetic anisotropy (10 atoms, 6×6×6 k-mesh, spin-polarised): 84 s on 4 vCPUs (Intel Xeon)."]}}